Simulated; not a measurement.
{"series": "Core-level shifts of the host's atoms around a guest on a site of N next to a vacancy of N in wurtzite AlN", "what_changes": "the guest and the charge, and with them at times the shape or the kind of site", "about": "These values are gathered from the members' own records, and the series may have further members that aren't given here. A pair of members is compared in the methods that have both. The methods disagree on it if two put it in opposite orders, each by more than any stated margin, and it's otherwise too close to tell if one is within that margin. Signs are counted likewise. A percentage is null where the mean size is within the margin. Agreement between methods doesn't show that they're right.", "quantities": [{"quantity": "the Al 2p shift of the defect's own Al, or else of the one whose bonds it changes most, or if our count of bonds finds none, of the one within 5.5 Å that has the largest initial-state shift, against its own site in the perfect crystal (or, if it's on none, the mean of the sites), in eV", "methods_and_checks": ["Each is a ΔSCF shift in VASP, with a whole core hole, on r²SCAN's structure in a cell of 160 sites, and is positive for a higher binding energy. A small v is a vacancy. This method missed its lab check: r²SCAN's shifts of hosts' atoms were a mean 56% off those measured for the same bonds at surfaces, at interfaces and in films, mostly too large at charged defects and too small at neutral ones, and its shifts of guests were 89% off. That of Si–H in silicon had the wrong sign, and no metal's line was checked. In our tests on a few gas molecules, the frozen core of this PAW file for Al put two Al 2p shifts a mean 0.15 eV (12%) off all-electron ΔSCF's in PySCF."], "members": [{"member": "C_N–v_N(+2)", "note": "The Al is on or near a site of its own, 1.8 Å from the nearest part of the defect, and has 2 N at 1.83 Å and 1 C at 1.85 Å.", "r²SCAN": 0.66, "HSE06": 0.75, "PBEsol": 0.71}, {"member": "C_N–v_N(0)", "note": "The Al is on or near a site of its own, 1.9 Å from the nearest part of the defect, and has 1 C at 1.86 Å and 2 N at 1.87 Å. Another Al's initial-state shift in r²SCAN is the other way, +0.74 eV against this one's -0.12.", "r²SCAN": -0.48, "HSE06": -0.41, "PBEsol": -0.41}, {"member": "O_N–v_N(-2)", "note": "The Al is on or near a site of its own, 1.3 Å from the nearest part of the defect, and has 2 N at 2.09 to 2.11 Å, 3 Al at 2.53 to 2.54 Å and 1 O at 2.59 Å.", "r²SCAN": -2.61, "HSE06": -2.52, "PBEsol": -2.34}, {"member": "O_N–v_N(0)", "note": "The Al is on or near a site of its own, 1.8 Å from the nearest part of the defect, and has 2 N at 1.92 to 1.93 Å and 1 O at 2.10 Å.", "r²SCAN": -0.29, "HSE06": -0.21, "PBEsol": -0.18}, {"member": "S_N–v_N(-2)", "note": "The Al is on or near a site of its own, 1.4 Å from the nearest part of the defect, and has 2 N at 2.07 to 2.11 Å, 1 S at 2.34 Å and 3 Al at 2.38 to 2.66 Å.", "r²SCAN": -2.81, "HSE06": -2.73, "PBEsol": -2.54}, {"member": "S_N–v_N(0)", "note": "The Al is on or near a site of its own, 1.7 Å from the nearest part of the defect, and has 2 N at 1.89 to 1.90 Å, 1 S at 2.31 Å and 1 Al at 2.54 Å.", "r²SCAN": -0.88, "HSE06": -0.8, "PBEsol": -0.75}], "agreement": {"margin": 0.1, "all methods": {"on_each_member's_sign": {"agree": 6, "disagree": 0}, "on_each_pair's_order": {"agree": 15, "disagree": 0}}, "HSE06 against r²SCAN": {"on_each_member's_sign": {"agree": 6, "disagree": 0}, "on_each_pair's_order": {"agree": 15, "disagree": 0}, "mean_difference": 0.0817, "mean_absolute_difference_as_percent_of_the_mean_size": 6.3, "mean_absolute_difference_in_changes_between_members_as_percent_of_their_mean_size": 0.5}, "PBEsol against r²SCAN": {"on_each_member's_sign": {"agree": 6, "disagree": 0}, "on_each_pair's_order": {"agree": 15, "disagree": 0}, "mean_difference": 0.15, "mean_absolute_difference_as_percent_of_the_mean_size": 11.6, "mean_absolute_difference_in_changes_between_members_as_percent_of_their_mean_size": 7.0}}}, {"quantity": "the N 1s shift of any N that is bonded to H, or else of the defect's own N, or else of the one whose bonds it changes most, or if our count of bonds finds none, of the one within 5.5 Å that has the largest initial-state shift, against its own site in the perfect crystal (or, if it's on none, the mean of the sites), in eV", "methods_and_checks": ["Each is a ΔSCF shift in VASP, with a whole core hole, on r²SCAN's structure in a cell of 160 sites, and is positive for a higher binding energy. A small v is a vacancy. This method missed its lab check: r²SCAN's shifts of hosts' atoms were a mean 56% off those measured for the same bonds at surfaces, at interfaces and in films, mostly too large at charged defects and too small at neutral ones, and its shifts of guests were 89% off. That of Si–H in silicon had the wrong sign, and no metal's line was checked."], "members": [{"member": "C_N–v_N(+2)", "note": "The N is on or near a site of its own, 4.8 Å from the nearest part of the defect, and has 5 Al at 1.93 to 2.20 Å. It was chosen for its initial-state shift.", "r²SCAN": 1.4, "HSE06": 1.41, "PBEsol": 1.35}, {"member": "C_N–v_N(0)", "note": "The N is on or near a site of its own, 3.1 Å from the nearest part of the defect, and has 4 Al at 1.88 to 1.91 Å. It was chosen for its initial-state shift. Another N's initial-state shift in r²SCAN is the other way, -0.19 eV against this one's +0.23.", "r²SCAN": 0.12, "HSE06": 0.13, "PBEsol": 0.12}, {"member": "O_N–v_N(-2)", "note": "The N is on or near a site of its own, 3.2 Å from the nearest part of the defect, and has 4 Al at 1.83 to 1.91 Å. It was chosen for its initial-state shift. With the hole the far atoms feel only part of the charge that they do of a hole in the perfect crystal (69% in PBEsol). So some charge may have fallen towards that hole, or another final state may lie close by, and this shift is less sure.", "r²SCAN": -1.43, "HSE06": -1.44, "PBEsol": -1.37}, {"member": "O_N–v_N(0)", "note": "The N is on or near a site of its own, 3.0 Å from the nearest part of the defect, and has 4 Al at 1.88 to 1.93 Å. It was chosen for its initial-state shift.", "r²SCAN": 0.0, "HSE06": 0.0, "PBEsol": -0.01}, {"member": "S_N–v_N(-2)", "note": "The N is on or near a site of its own, 3.1 Å from the nearest part of the defect, and has 4 Al at 1.84 to 2.07 Å. It was chosen for its initial-state shift.", "r²SCAN": -1.84, "HSE06": -1.84, "PBEsol": -1.72}, {"member": "S_N–v_N(0)", "note": "The N is on or near a site of its own, 3.2 Å from the nearest part of the defect, and has 4 Al at 1.84 to 1.90 Å. It was chosen for its initial-state shift. Another N's initial-state shift in r²SCAN is the other way, +0.30 eV against this one's -0.35.", "r²SCAN": -0.52, "HSE06": -0.52, "PBEsol": -0.47}], "agreement": {"margin": 0.1, "all methods": {"on_each_member's_sign": {"agree": 5, "disagree": 0, "too_close_to_tell": 1}, "on_each_pair's_order": {"agree": 15, "disagree": 0}}, "HSE06 against r²SCAN": {"on_each_member's_sign": {"agree": 5, "disagree": 0, "too_close_to_tell": 1}, "on_each_pair's_order": {"agree": 15, "disagree": 0}, "mean_difference": 0.00167, "mean_absolute_difference_as_percent_of_the_mean_size": 0.6, "mean_absolute_difference_in_changes_between_members_as_percent_of_their_mean_size": 0.6}, "PBEsol against r²SCAN": {"on_each_member's_sign": {"agree": 5, "disagree": 0, "too_close_to_tell": 1}, "on_each_pair's_order": {"agree": 15, "disagree": 0}, "mean_difference": 0.0283, "mean_absolute_difference_as_percent_of_the_mean_size": 5.5, "mean_absolute_difference_in_changes_between_members_as_percent_of_their_mean_size": 5.2}}}]}